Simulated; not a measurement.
{"series": "Thermal ALD from MoO2Cl2 and SiH2I2", "what_changes": "the film or its face", "about": "These values are gathered from the members' own records, and the series may have further members that aren't given here. A pair of members is compared in the methods that have both. The methods disagree on it if two put it in opposite orders, each by more than any stated margin, and it's otherwise too close to tell if one is within that margin. Signs are counted likewise. A percentage is null where the mean size is within the margin. Agreement between methods doesn't show that they're right.", "quantities": [{"quantity": "the width of the film's window of self-limited growth up to 400 °C, in K (25 for each temperature in it)", "methods_and_checks": ["Our own mean-field simulations of thermal ALD on one face of the film, every 25 °C from 50 to 650 °C, with rate constants from plane-wave DFT: rev-vdW-DF2's structures and vibrations, and each functional's single points. Doses are 10 Pa of the precursor for 2 s and 100 Pa of each co-reactant for 10 s. optB88-vdW is close kin to rev-vdW-DF2, and RPBE has no dispersion, which can give a molecule a false barrier to landing. The model has only the film's own surface and buries free carbon only where a quantity says so, so it can miss the decomposition that ends a real window. It assumes that by-products never return, so that an uphill cycle can run, that a dose of Si or B limits itself, and that just one layer of a compound film can react in a cycle, and mixes freely. It also assumes that H and a co-reactant's own species don't crowd the precursor's, though in DFT's layers they do. Many windows rest on that, so a note gives rev-vdW-DF2's value with shared crowding where it differs. Each cycle has its own list of steps, whose choice can change a carbon-bearing precursor's growth hundreds of times, and decide whether there is any. A full layer can jam, since a step's products need their whole size in it, which can give a false lack of growth. Growth can be very sensitive to those sizes: making one residue 7% smaller cut one cycle's a hundredfold, and giving fragments that differ only in H their own sizes, in place of one, moved some onsets by over 200 K, in several functionals alike. Growth counts as the film's where it's near its composition, the precursor doesn't go on depositing with its residues, and no one foreign solid stays favoured, with over one atom a nm² of its foreign elements on the face, through all the doses (in unlimited growth, the precursor's) of the last cycle, or of most of the last ones where they swing. One usually is after some dose, so a real film may be impure. Growth doesn't count as self-limited where a longer dose of the precursor, or of a co-reactant with Al or Zn, was found to raise the deposit steeply, to several layers. All four functionals put every checked deposition from a halide, a carbonyl or RuO4 too far uphill, by about half of its enthalpy's mean size, so a lack of growth, or etching, may be false even where they agree. This model missed our pass mark against published processes (70% of each outcome right, and temperatures within 50 K, better than guessing their median and 75% in order). So did an earlier version, whose cases guided its changes. It ran at its own doses, on flat faces, and is fitted to no case, but wasn't built blind to any. Growth counted, self-limited or not, at any temperature that the paper tried, unless one foreign solid stayed favoured. The figures are rev-vdW-DF2's. Its new cases are too few for a pass. Of 6 processes that grew the metal, it grew it in 3, but all of those are just old cases with one more dose. In 6 that grew an oxide or a nitride, it grew no metal, but nothing else either. For 7 precursors, its temperatures of decomposition were a mean 219 K from the published ones (42% of the absolute temperature; +162 K with its sign), or 120 K (23%; +40 K) if their carbon can become graphite, against 85 K for guessing their median. Many of the published ones are only upper bounds, and one is disputed. On the old cases, which are no test of the changes, it grew the metal in 19 of the 24 that did (RPBE in 4, and rev-vdW-DF2 in 2 if every adsorbate crowds every other), and wrongly in 3 of the 11 that didn't. It was off by 78 K (16%; +58 K) in 18 lowest reported temperatures of growth, against 47 K for guessing, and by 267 K (50%; +255 K) in 8 of decomposition, or 126 K (24%; +37 K) with graphite, against 86 K. Temperatures outside 50 to 650 °C count as those ends, and without graphite 9 of the 15 precursors didn't decompose below 650 °C. Most of the processes that grew the metal burn the ligands of Ru, Rh or Ir, and none confirms the model's growth from a chloride, or of a silicide or an aluminide. The model also missed our pass mark on published processes for Co, Cu, Ni, Pt, W and four nitrides, with no silicide or aluminide among them. They were listed beforehand, but the model was then changed after runs on closely related cycles, and a few weren't calculated. In rev-vdW-DF2 it grew the metal in 13 of 15 that did (7 if every adsorbate crowds every other, and 4 in RPBE), though two of those were only a Cu precursor's own decomposition. The count stayed at 13 until more of nitrogen's steps were added, which made it 14, but that came after these results had been seen, so the gain is no test. It grew the metal in just 2 of 12 more that had been set aside as poorer tests. It grew a conducting nitride in 2 of 10 that did, and only from 450 °C. Of 28 that gave an oxide, another nitride or nothing, it wrongly grew the conductor in 11 (4 with that crowding), and nothing in 14. With O₂ or O₃ as the only co-reactant, all 12 processes of Co, Cu, Ni and W really gave oxides, but it gave the metal in 7. It was off by a mean 122 K (23% of the absolute temperature; +89 K with its sign) in 11 lowest reported temperatures of growth, most of all on the nitrides, against 79 K for guessing their median. In 11 temperatures of decomposition, many only bounds and none on Cu or Ni, it was off by 264 K (51%; +264 K), or 135 K (26%; +84 K) with graphite, against 66 K. Those figures count as 650 °C the 2 that didn't grow below that, and the 7 that didn't decompose (1 with graphite)."], "members": [{"member": "Mo₃Si(110)", "note": "MoO2I2 or SiO leaves as fast as its vapour pressure in the model allows at 550 to 650 °C in rev-vdW-DF2; 100 and 550 to 650 °C in optB88-vdW; 425 to 550 °C in RPBE. That rate is an upper bound, and the pressure can be several powers of ten off, so any etching, onset or end of growth there is unsure. Near or below the simulated amounts of O*, DFT's layers rebuild the face or react, so their saturation is unsure, and a real face may go on reacting.", "rev-vdW-DF2": 0.0, "r²SCAN+rVV10": 0.0, "optB88-vdW": 0.0, "RPBE": 0.0}, {"member": "Mo₅Si₃(110)", "note": "MoOCl2 or SiO leaves as fast as its vapour pressure in the model allows at 550 to 650 °C in rev-vdW-DF2; 350 °C in r²SCAN+rVV10; 550 to 650 °C in optB88-vdW; 425 to 550 °C in RPBE. That rate is an upper bound, and the pressure can be several powers of ten off, so any etching, onset or end of growth there is unsure. Near or below the simulated amounts of O*, DFT's layers rebuild the face or react, so their saturation is unsure, and a real face may go on reacting.", "rev-vdW-DF2": 0.0, "r²SCAN+rVV10": 0.0, "optB88-vdW": 0.0, "RPBE": 0.0}, {"member": "hexagonal MoSi₂(10-11)", "note": "SiO leaves as fast as its vapour pressure in the model allows at 550 to 650 °C in rev-vdW-DF2; 550 to 650 °C in optB88-vdW. That rate is an upper bound, and the pressure can be several powers of ten off, so any etching, onset or end of growth there is unsure. Near or below the simulated amounts of I* and O*, DFT's layers rebuild the face or react, so their saturation is unsure, and a real face may go on reacting.", "rev-vdW-DF2": 0.0, "r²SCAN+rVV10": 0.0, "optB88-vdW": 0.0, "RPBE": 0.0}, {"member": "tetragonal MoSi₂(110)", "note": "MoO2I2 or SiO leaves as fast as its vapour pressure in the model allows at 550 to 650 °C in rev-vdW-DF2; 100 to 125 and 550 to 650 °C in optB88-vdW; 425 to 550 °C in RPBE. That rate is an upper bound, and the pressure can be several powers of ten off, so any etching, onset or end of growth there is unsure.", "rev-vdW-DF2": 0.0, "r²SCAN+rVV10": 0.0, "optB88-vdW": 0.0, "RPBE": 0.0}, {"member": "tetragonal MoSi₂(112)", "note": "SiO leaves as fast as its vapour pressure in the model allows at 550 to 650 °C in rev-vdW-DF2; 550 to 650 °C in optB88-vdW. That rate is an upper bound, and the pressure can be several powers of ten off, so any etching, onset or end of growth there is unsure. Near or below the simulated amounts of O*, DFT's layers rebuild the face or react, so their saturation is unsure, and a real face may go on reacting.", "rev-vdW-DF2": 0.0, "r²SCAN+rVV10": 0.0, "optB88-vdW": 0.0, "RPBE": 0.0}], "agreement": {"margin": 25.0, "all methods but RPBE": {"on_each_member's_sign": {"agree": 0, "disagree": 0, "too_close_to_tell": 5}, "on_each_pair's_order": {"agree": 0, "disagree": 0, "too_close_to_tell": 10}}, "all methods": {"on_each_member's_sign": {"agree": 0, "disagree": 0, "too_close_to_tell": 5}, "on_each_pair's_order": {"agree": 0, "disagree": 0, "too_close_to_tell": 10}}, "r²SCAN+rVV10 against rev-vdW-DF2": {"on_each_member's_sign": {"agree": 0, "disagree": 0, "too_close_to_tell": 5}, "on_each_pair's_order": {"agree": 0, "disagree": 0, "too_close_to_tell": 10}, "mean_difference": 0.0, "mean_absolute_difference_as_percent_of_the_mean_size": null, "mean_absolute_difference_in_changes_between_members_as_percent_of_their_mean_size": null}, "optB88-vdW against rev-vdW-DF2": {"on_each_member's_sign": {"agree": 0, "disagree": 0, "too_close_to_tell": 5}, "on_each_pair's_order": {"agree": 0, "disagree": 0, "too_close_to_tell": 10}, "mean_difference": 0.0, "mean_absolute_difference_as_percent_of_the_mean_size": null, "mean_absolute_difference_in_changes_between_members_as_percent_of_their_mean_size": null}, "RPBE against rev-vdW-DF2": {"on_each_member's_sign": {"agree": 0, "disagree": 0, "too_close_to_tell": 5}, "on_each_pair's_order": {"agree": 0, "disagree": 0, "too_close_to_tell": 10}, "mean_difference": 0.0, "mean_absolute_difference_as_percent_of_the_mean_size": null, "mean_absolute_difference_in_changes_between_members_as_percent_of_their_mean_size": null}}}]}